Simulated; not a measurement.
{"formula": "Sr2Ag2In", "space_group": "C2/c", "property": "orbital make-up of the electronic states", "method": {"name": "r²SCAN, with Löwdin's projections of the states", "program": "our DFT code", "known_error": "In our tests on 61 crystals, our DFT code and VASP agreed within 0.05 eV on a centre and 1 point on a share nine times in ten, but another choice of orbitals often changes a share by 10 to 60% of itself, and typically moves a centre by 0.1 eV, or by 0.3 for an early metal's d and 0.7 for a metal's p."}, "notes": ["Our DFT code projects the states on free atoms' orbitals, made orthogonal by Löwdin's method, and our own script averages over energy, so counts and shares are approximate.", "A shell's centre is the mean energy of the middle 80% of its filled states, over all its element's atoms, and its marks are the means around their 10% and 90% points. Its count includes its share of the bonds, so a formally empty shell has one too.", "Energies are from the Fermi level, and states are counted down to −12 eV, or −17 for In 5s and In 5p. A shell may have gaps between its marks, so its centre is a mean and needn't be a level. Weight in a distant band can pull a mark far out, and the centre too.", "Densities of states are of both spins, and are converged to about 5%, except beside narrow peaks and in dips. Those at the Fermi level are averaged over about 0.1 eV, so beside a steep edge they take in its tail.", "The rest of the states lies in shells that aren't named, such as most elements' outer s, or in no orbital, as between the atoms. Most metals' empty p shells aren't projected on, so their neighbours' counts and shares take in part of that weight.", "The empty d shell of Sr is projected on for the shares, and not for the counts.", "The d shell of Sr is wide enough to take in part of the neighbours' states, so its weight at the Fermi level can be too high.", "These states are calculated without spin–orbit coupling, which would split In 5p."], "caution": "The crystal's structure or ground state is in some doubt; see the notes after the results.", "values": {"filled_shells": {"Ag 4d": {"electrons_per_atom": 9.9, "centre_eV": -4.96, "lower_mark_eV": -5.5, "upper_mark_eV": -4.4}, "In 5s": {"electrons_per_atom": 1.6, "centre_eV": -5.32, "lower_mark_eV": -6.7, "upper_mark_eV": -2.0}, "In 5p": {"electrons_per_atom": 3.2, "centre_eV": -1.45, "lower_mark_eV": -4.3, "upper_mark_eV": -0.2}}, "states_at_the_fermi_level_per_eV_per_atom": 0.62, "mean_states_per_eV_per_atom_in_ranges_from_the_fermi_level": {"−1.5 to 0 eV": 0.5, "−0.3 to 0 eV": 0.66, "0 to 0.3 eV": 0.46, "0 to 1.5 eV": 0.53}, "shares_at_the_fermi_level_percent": {"In 5p": 41, "Sr 4d": 38, "Ag 4d": 4, "In 5s": 1, "the rest": 16}, "states_at_the_fermi_level_per_eV_per_atom_of_its_element": {"Sr 4d": 0.6, "Ag 4d": 0.058, "In 5s": 0.023, "In 5p": 1.27}}, "structure": {"cell": {"a": 10.689, "b": 6.164, "c": 8.856, "beta": 103.8}, "sites": [["Sr", "8f", 0.1494, 0.1445, 0.1492], ["Ag", "8f", 0.134, 0.3657, 0.4956], ["In", "4e", 0, 0.659, 0.25]], "relaxed_in": "r²SCAN", "starting_structure": "a guess, made by putting other elements into another crystal's structure, and relaxing or resizing it with learned potentials"}, "ground_state": {"method": "r²SCAN", "program": "our DFT code", "energy_above_hull_meV_per_atom": 1, "magnetic_order": "none"}, "notes_on_the_results": {"notes": ["Within 1.5 eV of the Fermi level the density of states, per eV and atom and averaged over about 0.1 eV, is highest (1.00) at the upper end of that range. Within 1.5 eV of the Fermi level it is lowest (0.32) at +0.35 eV.", "The remaining notes are on the crystal's structure and ground state.", "Learned potentials relaxed some other structures of this formula and put them higher, and DFT didn't calculate them, so one may still be lower."]}, "run_times": {"this_property": ["Our DFT code, r²SCAN single point with density of states, 2 runs (10 atoms, 196 k-points, 1,352-point k-mesh for the density of states): 46 s each on 16 vCPUs (AMD EPYC).", "Of these, the runs added for the analysis of the shells (methods run: r²SCAN) used 12 vCPU-minutes.", "Of these, the runs added for the analysis of the Fermi level (methods run: r²SCAN) used 12 vCPU-minutes.", "A calculation may also rest on runs that weren't added for it."]}}